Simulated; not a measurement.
{"formula": "BaNi2Ga", "space_group": "P6_3/mmc", "property": "orbital make-up of the electronic states", "method": {"name": "r²SCAN, with Löwdin's projections of the states", "program": "our DFT code", "known_error": "In our tests on 61 crystals, our DFT code and VASP agreed within 0.05 eV on a centre and 1 point on a share nine times in ten, but another choice of orbitals often changes a share by 10 to 60% of itself, and typically moves a centre by 0.1 eV, or by 0.3 for an early metal's d and 0.7 for a metal's p."}, "notes": ["Our DFT code projects the states on free atoms' orbitals, made orthogonal by Löwdin's method, and our own script averages over energy, so counts and shares are approximate.", "A shell's centre is the mean energy of the middle 80% of its filled states, over all its element's atoms, and its marks are the means around their 10% and 90% points. Its count includes its share of the bonds, so a formally empty shell has one too.", "Energies are from the Fermi level, and states are counted down to −12 eV, or −17 for Ba 5p, Ga 4s and Ga 4p. A shell may have gaps between its marks, so its centre is a mean and needn't be a level. Weight in a distant band can pull a mark far out, and the centre too.", "Densities of states are of both spins, and are converged to about 5%, except beside narrow peaks and in dips. Those at the Fermi level are averaged over about 0.1 eV, so beside a steep edge they take in its tail.", "The rest of the states lies in shells that aren't named, such as most elements' outer s, or in no orbital, as between the atoms. Most metals' empty p shells aren't projected on, so their neighbours' counts and shares take in part of that weight.", "The empty d shell of Ba is projected on for the shares, and not for the counts.", "The d shell of Ba is wide enough to take in part of the neighbours' states, so its weight at the Fermi level can be too high.", "These states are calculated without spin–orbit coupling, which would split Ba 5p."], "values": {"filled_shells": {"Ba 5p": {"electrons_per_atom": 6.0, "centre_eV": -13.93, "lower_mark_eV": -14.3, "upper_mark_eV": -13.5}, "Ni 3d": {"electrons_per_atom": 9.0, "centre_eV": -1.74, "lower_mark_eV": -2.9, "upper_mark_eV": -0.7}, "Ga 4s": {"electrons_per_atom": 1.4, "centre_eV": -6.93, "lower_mark_eV": -8.2, "upper_mark_eV": -3.1}, "Ga 4p": {"electrons_per_atom": 2.9, "centre_eV": -2.74, "lower_mark_eV": -5.4, "upper_mark_eV": -0.6}}, "states_at_the_fermi_level_per_eV_per_atom": 0.53, "mean_states_per_eV_per_atom_in_ranges_from_the_fermi_level": {"−1.5 to 0 eV": 1.36, "−0.3 to 0 eV": 0.58, "0 to 0.3 eV": 0.56, "0 to 1.5 eV": 0.66}, "shares_at_the_fermi_level_percent": {"Ni 3d": 50, "Ga 4p": 20, "Ba 5d": 17, "Ga 4s": 1, "the rest": 12}, "states_at_the_fermi_level_per_eV_per_atom_of_its_element": {"Ba 5d": 0.35, "Ni 3d": 0.53, "Ga 4s": 0.027, "Ga 4p": 0.42}}, "structure": {"cell": {"a": 4.188, "c": 10.967}, "sites": [["Ba", "2c", "1/3", "2/3", 0.25], ["Ni", "4f", "1/3", "2/3", 0.5229], ["Ga", "2a", 0, 0, 0]], "relaxed_in": "r²SCAN", "starting_structure": "a guess, made by putting other elements into a known structure and scaling its cell"}, "ground_state": {"method": "r²SCAN", "program": "our DFT code", "energy_above_hull_meV_per_atom": 0, "magnetic_order": "none"}, "notes_on_the_results": {"notes": ["Within 1.5 eV of the Fermi level the density of states, per eV and atom and averaged over about 0.1 eV, is highest (2.95) at the lower end of that range. Within 1.5 eV of the Fermi level it is lowest (0.53) at the Fermi level."]}, "run_times": {"this_property": ["Our DFT code, r²SCAN single point with density of states, 2 runs (8 atoms, 400 k-points, 1,944-point k-mesh for the density of states): 26 to 39 s each on 4 vCPUs (AMD EPYC).", "Of these, the runs added for the analysis of the shells (methods run: r²SCAN) used 1.7 vCPU-minutes.", "Of these, the runs added for the analysis of the Fermi level (methods run: r²SCAN) used 2.6 vCPU-minutes.", "A calculation may also rest on runs that weren't added for it."]}}